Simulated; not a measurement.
{"material": "Fm-3m YSe(100) on P4/nmm LaOBr(001)", "family": "metals on semiconductors and insulators", "design": {"substrate": "LaOBr", "film": "YSe", "fit": 1}, "method": "One abrupt interface between two stoichiometric slabs in vacuum, at 0 K, with the film strained to the substrate. Indices are on the axes of each space group's standard setting. Each crystal was relaxed beforehand in r²SCAN+rVV10 in VASP. The learned potential PET-MAD ranked its faces and endings, and with D3 chose the arrangement, and but for magnetic metals and some other magnets set the film's thinning and inner displacements and each slab's far face, which DFT holds as they are. r²SCAN+rVV10 in our DFT code (PAW, 480 eV, dipole correction) relaxed up to 6 Å on each side of the interface, and the same atoms of each slab alone, for up to three pairs of endings. The values are those of the pair with the highest work of separation less the cost of its two cuts, which is the potential's less what the bare slabs gain in DFT. Band edges are those of the unstrained bulk crystals in HSE06, plus any spin–orbit shift from r²SCAN in VASP, lined up by the atoms' potentials in each slab's middle, and followed to the interface along any field there.", "check_against_measurements": {"summary": "The barriers were compared with published measurements on 249 pairs, whatever face was measured and with a pair's two barriers related by its measured gap, and were 0.45 eV off for electrons and 0.53 for holes (root mean square), with the largest misses on wide gaps. Their differences between two substrates under one metal beat predicting none, though for electrons only narrowly without the gaps of over 5 eV, but those between two metals on one substrate didn't: they were 0.44 eV off against 0.38, though 70% of those measured at 0.2 eV or more had the right sign. The works were compared with those of 62 pairs, mostly from liquid drops on ceramics or glass and then raised by 28% (the median by which the solid metals' calculated surface energies exceed their liquids' measured surface tensions), and were 0.76 J/m² too high on average, most of all on nitrides, SiC and diamond, and their differences were worse than predicting none (1.04 against 0.54 J/m²). The dipole is unchecked. Where two metals' barriers were calculated to differ by 0.65 eV or more, the measured difference was typically a third of that, so a ranking of metals is the calculation's, and may not hold in real contacts. The 25 electron barriers that were calculated at 0.6 eV or less, with 1.5 eV or more for holes, were 0.5 eV too low on average. About a fifth of the library was added after this comparison: most of its magnets, ordered alloys and semimetals, every crystal of over 24 atoms, and those with Pr, Nd or a noble gas. Eleven electron barriers with those metals, seven of them Cr's, were then 0.77 eV off, or 0.43 without Cr on BN, which was 2.2 eV too low. Three more were stopped unfinished.", "properties": {"electron barrier": {"bar": "missed, with an error in a change of substrate of 0.63 eV, against a bar of 0.40 and 1.31 for predicting no change", "least_change_taken_as_resolved": "0.65 eV"}, "hole barrier": {"bar": "missed, with an error in a change of substrate of 0.80 eV, against a bar of 0.40 and 1.71 for predicting no change", "least_change_taken_as_resolved": "0.8 eV"}}, "failed": {"a barrier's change between two metals on one substrate": "an error of 0.44 eV, against a bar of 0.40 and 0.38 for predicting no change", "work of separation": "an error in a change of 1.04 J/m², against a bar of 0.45 and 0.54 for predicting no change"}}, "known_limit": "Against measurements of liquid metals on crystals with a gap, this method's works of separation did worse than predicting no change. They are those of ideal, clean faces, and can be many times the measured ones, above all on diamond, SiC and nitrides.", "warnings": ["Nothing tests how far the two crystals would react in time, or whether this interface could be grown. Other faces, endings or oxygen contents can give very different values."], "caution": "Some of these results are doubtful; see the notes after them.", "substrate": {"formula": "LaOBr", "space_group": "P4/nmm", "lattice_lengths_A": [4.143, 4.143, 7.401], "face": "(001)", "cells_in_the_ending": 1, "outer_planes_before_relaxing": "Br, La at 1.5 Å, O₂ at 2.7 Å", "on_the_relaxed_bare_face": "each element's outermost atom lies at a depth of 0.0 Å for Br, 1.6 Å for La and 2.8 Å for O", "hse06_gap_eV": 5.02, "r2scan_rvv10_gap_without_spin_orbit_coupling_eV": 4.18, "spin_orbit_coupling_included": true, "bare_ionisation_energy_eV": 7.65, "bare_electron_affinity_eV": 2.63}, "film": {"formula": "YSe", "space_group": "Fm-3m", "lattice_lengths_A": [5.742, 5.742, 5.742], "face": "(100)", "cells_in_the_ending": 1, "outer_planes_before_relaxing": "YSe, YSe at 2.9 Å", "on_the_relaxed_bare_face": "each element's outermost atom lies at a depth of 0.0 Å for Se and 0.4 Å for Y", "note": "The lattice lengths are the unstrained crystal's, and the bare levels the strained film's.", "bare_work_function_eV": 2.59}, "fit": "1 cell of YSe(100) on 1 of LaOBr(001), with [01-1] along [100], in 17.2 Å² and 28 atoms; the film is strained by +2.1% and +2.1% in the plane and −0.3% along its normal", "values": {"electron_barrier_eV": 0.4, "hole_barrier_eV": 4.63, "work_of_separation_J_per_m2": 0.67, "shortest_distance_across_A": 2.99, "interface_dipole_eV": -0.44}, "standard_errors": {"electron_barrier_eV": 0.2, "hole_barrier_eV": 0.2, "interface_dipole_eV": 0.2}, "definitions": {"electron_barrier_eV": "The substrate's conduction edge less the Fermi level.", "hole_barrier_eV": "The Fermi level less the substrate's valence edge.", "work_of_separation_J_per_m2": "The energy to part the interface into two relaxed slabs, with the film still strained.", "shortest_distance_across_A": "The shortest distance between an atom of the substrate and one of the film.", "interface_dipole_eV": "How far joining raises the film's levels against the substrate's, from where a common vacuum level puts them.", "standard_errors": "Rough allowances for tied endings, a field in a slab, charge in r²SCAN's bands or a semimetal's gap on the k-mesh. They aren't statistical, and leave out the method's own error."}, "search": ["the learned potential PET-MAD, with D3's dispersion, relaxed 32 placings, and has a work of separation of 0.91 J/m² for this one", "LaOBr ends, before relaxing and in one cell of its face, in Br, La at 1.5 Å, O₂ at 2.7 Å", "YSe ends, before relaxing and in one cell of its face, in YSe, YSe at 2.9 Å"], "other_endings": [], "bonding": "shortest distance across 2.99 Å (Y–Br, the film's atom first); contacts within 1.17 times their covalent radii and 0.7 Å of both atoms' shortest: Y–Br 5.8 per nm² at 2.99 Å", "structure": {"cell_A": [[4.143, 0.0, 0.0], [0.0, 4.143, 0.0], [0.0, 0.0, 48.0]], "symbols": "Br La O O La Br Br La O O La Br Br La O O La Br Y Se Y Se Y Se Y Se Y Se", "substrate_atoms": 18, "positions_from_the_learned_potential_A": [[2.07, 0.0, 6.65], [0.0, 2.07, 8.23], [0.01, 0.0, 9.43], [2.08, 2.07, 9.43], [2.07, 0.0, 10.63], [0.0, 2.07, 12.12], [2.07, 0.0, 14.15], [0.0, 2.07, 15.64], [0.0, 0.0, 16.84], [2.07, 2.07, 16.84], [2.07, 0.0, 18.03], [0.0, 2.07, 19.52], [2.07, 0.0, 21.55], [0.0, 2.07, 22.94], [0.0, 0.0, 24.21], [2.08, 2.07, 24.2], [2.08, 4.14, 25.33], [4.14, 2.07, 26.98], [0.02, 2.07, 40.99], [2.09, 0.0, 41.35], [2.09, 4.14, 38.4], [0.02, 2.07, 38.28], [0.02, 2.08, 35.49], [2.09, 0.0, 35.49], [2.09, 4.14, 32.61], [0.02, 2.07, 32.67], [0.01, 2.06, 29.91], [2.08, 4.14, 29.69]], "relaxed_positions_A": [[2.07, 0.0, 6.65], [0.0, 2.07, 8.23], [0.01, 0.0, 9.43], [2.08, 2.07, 9.43], [2.07, 0.0, 10.63], [0.0, 2.07, 12.12], [2.07, 0.0, 14.15], [0.0, 2.07, 15.64], [0.0, 0.0, 16.84], [2.07, 2.07, 16.84], [2.07, 0.0, 18.03], [0.0, 2.07, 19.52], [2.07, 0.0, 21.55], [0.0, 2.07, 23.03], [0.0, -0.0, 24.24], [2.07, 2.07, 24.24], [2.07, 4.14, 25.43], [4.15, 2.07, 26.93], [0.01, 2.07, 40.95], [2.08, -0.01, 41.32], [2.08, 4.14, 38.37], [0.01, 2.07, 38.24], [0.01, 2.07, 35.45], [2.08, -0.0, 35.45], [2.08, 4.14, 32.53], [0.01, 2.07, 32.66], [0.01, 2.07, 29.92], [2.08, 4.14, 29.57]], "largest_force_eV_per_A": 0.019}, "notes_on_the_results": {"warnings": ["The Fermi level has reached r²SCAN's own conduction band, whose carriers hold it back, so the barriers are less sure. The edges are read just behind the relaxed atoms."]}, "run_times": ["structure search with the learned potential PET-MAD and D3 (28 atoms): 73 s on 16 vCPUs (AMD EPYC).", "r²SCAN+rVV10 potentials and edges of a bulk crystal in our DFT code (6 atoms): 14 s on 16 vCPUs (Intel Xeon).", "HSE06 band edges of a bulk crystal in our DFT code (6 atoms): 6 s on 16 vCPUs (AMD EPYC).", "r²SCAN+rVV10 relaxation of a slab in our DFT code, 3 runs (10 to 28 atoms): 16 to 48 s each on 16 vCPUs (AMD EPYC, Intel Xeon).", "r²SCAN+rVV10 single point of a slab in our DFT code, 3 runs (10 to 28 atoms): 13 to 31 s each on 16 vCPUs (AMD EPYC, Intel Xeon)."]}